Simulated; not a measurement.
{"material": "perovskite PbSnO₃, stress-free", "wanted": "its energy against competing phases", "series": ["perovskite ASnO₃, stress-free: A changes", "perovskite PbMO₃, stress-free: M changes"], "method": "Plane-wave PAW DFT in VASP 6.6.1 (a patched build, r10), at 0 K and without spin, in a neutral periodic cell, Pb₄Sn₄O₁₂. It has a cutoff of 600 eV, mostly the GW potentials, a correction for Pulay stress, and 16 k-points, moved a quarter of a step off Γ. The learned potential PET-MAD searched for distortions from 34 shaken starts, and PBEsol relaxed its lowest 3 minima and went on from the lowest. Each functional relaxed the atoms and the lattice itself, and went on downhill wherever a vibration at Γ was unstable, alone or with a strain, whose stiffness was taken from the learned potential. So only distortions with this cell's period were tried. Each other phase has its own search and relaxations, in a cell and on a k-mesh of its own. The ilmenite-type, 4H hexagonal and defect-pyrochlore cells had no test of their vibrations in DFT. HSE06's energies are for the r²SCAN+rVV10 structures, as PBEsol's on a fine k-mesh plus the hybrid's change from it on a coarse one.", "definitions": "A formula unit is that of the undoped host, PbSnO₃, with its share of any added or missing atoms. Energies have no zero-point or thermal part, and no surfaces. A cell's framework is the bonds of the cations on Sn's sites, up to 1.3 times each one's mean length. The cell counts as its phase while it keeps most of the ideal framework's bonds, gains few others, and keeps roughly its shape, so it may be tilted, distorted, or rebuilt around a dopant. Coordinations are Hoppe's effective ones.", "known_errors": ["These energies have no check against measurements for such oxides.", "In four cases, finer k-meshes moved these energies by up to 1.5 meV per formula unit (6% of that difference), and HSE06's by up to 4 meV (1% of that one).", "The learned potential slightly favours polar forms. Of the first 135 cells that were searched again from another seed, two ended lower, by 1 and 4 meV per formula unit. "], "the ilmenite-type phase's energy over the perovskite one's, in meV per formula unit": {"r²SCAN+rVV10": -38.4, "PBEsol": -160.2, "LDA": -46.9, "HSE06": -355.8, "methods_agree_on_the_sign": "yes"}, "the 4H hexagonal phase's energy over the perovskite one's, in meV per formula unit": {"r²SCAN+rVV10": 360.8, "PBEsol": 248.6, "LDA": 328.6, "HSE06": 203.2, "methods_agree_on_the_sign": "yes"}, "the defect-pyrochlore phase's energy over the perovskite one's, in meV per formula unit": {"r²SCAN+rVV10": 353.3, "PBEsol": 254.2, "LDA": 328.1, "HSE06": 115.3, "methods_agree_on_the_sign": "yes"}, "each_phase_in_r²SCAN+rVV10": {"perovskite": {"space_group": "R3c", "a_b_c_A": [4.073, 4.073, 4.072], "volume_per_formula_unit_A3": 67.54, "mean_bond_A_and_coordination": {"Pb": [2.666, 7.7], "Sn": [2.062, 6.0]}, "framework's_bonds": {"ideal": 24, "lost": 0, "new": 0}, "largest_shift_from_an_ideal_site_A": 0.32, "HSE06_gap_eV": 2.86}, "ilmenite-type": {"space_group": "R-3", "a_b_c_A": [5.443, 5.443, 19.169], "volume_per_formula_unit_A3": 81.96, "mean_bond_A_and_coordination": {"Pb": [2.274, 3.0], "Sn": [2.069, 6.0]}, "framework's_bonds": {"ideal": 12, "lost": 0, "new": 0}, "largest_shift_from_an_ideal_site_A": 0.41, "HSE06_gap_eV": 4.03}, "4H hexagonal": {"space_group": "P31c", "a_b_c_A": [5.848, 5.848, 10.031], "volume_per_formula_unit_A3": 74.26, "mean_bond_A_and_coordination": {"Pb": [2.546, 5.5], "Sn": [2.068, 5.9]}, "framework's_bonds": {"ideal": 24, "lost": 0, "new": 0}, "largest_shift_from_an_ideal_site_A": 1.13, "HSE06_gap_eV": 3.98}, "defect-pyrochlore": {"space_group": "Ima2", "a_b_c_A": [10.643, 11.05, 10.643], "volume_per_formula_unit_A3": 78.23, "mean_bond_A_and_coordination": {"Pb": [2.308, 3.1], "Sn": [2.062, 5.9]}, "framework's_bonds": {"ideal": 24, "lost": 0, "new": 0}, "largest_shift_from_an_ideal_site_A": 2.07, "HSE06_gap_eV": 3.04}}, "run_times": ["a search with the learned potential PET-MAD, 4 runs (10 to 20 atoms): 38 to 155 s each on 16 vCPUs (AMD EPYC, Intel Xeon).", "PBEsol relaxation in VASP, 13 runs (10 to 20 atoms): 87 to 335 s each on 16 vCPUs (AMD EPYC).", "PBEsol forces on displaced atoms in VASP, 2 runs (20 atoms): 1,491 to 1,565 s each on 16 vCPUs (AMD EPYC).", "r²SCAN+rVV10 relaxation in VASP, 5 runs (10 to 20 atoms): 310 to 1,590 s each on 16 vCPUs (AMD EPYC, Intel Xeon).", "PBEsol permittivity and Born charges by perturbation theory in VASP, 2 runs (20 atoms): 1,066 to 1,260 s each on 16 vCPUs (AMD EPYC, Intel Xeon).", "r²SCAN+rVV10 forces on displaced atoms in VASP, 3 runs (20 atoms): 567 to 899 s each on 16 vCPUs (AMD EPYC, Intel Xeon).", "r²SCAN+rVV10 relaxation under constant forces in VASP, 4 runs (20 atoms): 531 to 1,367 s each on 16 vCPUs (AMD EPYC, Intel Xeon).", "r²SCAN+rVV10 levels on a fine mesh in VASP (20 atoms): 381 s on 16 vCPUs (AMD EPYC).", "PBEsol relaxation under constant forces in VASP, 2 runs (20 atoms): 260 to 363 s each on 16 vCPUs (AMD EPYC).", "PBEsol levels on a fine mesh in VASP, 5 runs (10 to 20 atoms): 76 to 329 s each on 16 vCPUs (AMD EPYC, Intel Xeon).", "LDA relaxation in VASP, 4 runs (10 to 20 atoms): 100 to 554 s each on 16 vCPUs (AMD EPYC).", "LDA forces on displaced atoms in VASP (20 atoms): 652 s on 16 vCPUs (AMD EPYC).", "LDA permittivity and Born charges by perturbation theory in VASP (20 atoms): 986 s on 16 vCPUs (AMD EPYC).", "LDA relaxation under constant forces in VASP, 2 runs (20 atoms): 253 to 255 s each on 16 vCPUs (AMD EPYC).", "LDA levels on a fine mesh in VASP (20 atoms): 203 s on 16 vCPUs (AMD EPYC).", "HSE06 single point in VASP, 4 runs (10 to 20 atoms): 344 to 979 s each on 32 vCPUs (AMD EPYC, Intel Xeon).", "dielectric-dependent hybrid single point in VASP (20 atoms): 602 s on 32 vCPUs (AMD EPYC)."]}